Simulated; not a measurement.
{"formula": "AgV2F12", "space_group": "P-1", "property": "magnetic ground state among collinear orders", "method": {"name": "r²SCAN+rVV10", "program": "dft", "known_error": "On insulators without a U in our tests, it told rightly whether a magnet has a net moment or is an antiferromagnet in 124 of 135, missed measured ordered moments by 0.4 μB on average, and gave an order to 9 of 22 that really have none. Its competing phases and elements may have used one too. Put on one zero, their energies agreed within 0.13 meV per atom in nine of ten, but about one magnetic run in fifty ended in another state."}, "notes": ["The moments are spins alone, and a site's is that within a sphere whose radius is about 0.4 of its atom's shortest bond.", "A label such as F3 counts that element's sites, in the structure's order.", "Without a U, the gap in r²SCAN+rVV10 of a compound with moments on an open d shell can be several times too narrow."], "caution": "Some of these results are doubtful; see the notes after them.", "values": {"magnetic_order": "ferromagnetic", "kind_of_order_is_decided_in_this_method": false, "net_moment_μB_per_formula_unit": 1.0, "magnetisation_T": 0.061, "site_moments_μB": {"Ag": 0.59, "F3": 0.08, "F5": 0.09}, "list_of_orders": [{"order": "spins opposed in none of the Ag–Ag pairs at 4.87 Å, none at 5.24 Å and all at 8.58 Å", "energy_meV_per_magnetic_atom": 0.0}, {"order": "parallel spins", "energy_meV_per_magnetic_atom": 0}, {"order": "spins opposed in all of the Ag–Ag pairs at 4.87 Å, none at 5.24 Å and none at 8.58 Å", "energy_meV_per_magnetic_atom": 0.1}, {"order": "spins opposed in all of the Ag–Ag pairs at 4.87 Å, none at 5.24 Å and all at 8.58 Å", "energy_meV_per_magnetic_atom": 0.1}]}, "structure": {"cell": {"a": 4.873, "b": 5.241, "c": 8.583, "alpha": 75.7, "beta": 87.54, "gamma": 64.85}, "sites": [["Ag", "1a", 0, 0, 0], ["V", "2i", 0.2379, 0.5244, 0.7252], ["F", "2i", 0.1464, 0.2603, 0.2699], ["F", "2i", 0.1914, 0.2914, 0.6307], ["F", "2i", 0.213, 0.2792, 0.9258], ["F", "2i", 0.2841, 0.7528, 0.5564], ["F", "2i", 0.2956, 0.7362, 0.8612], ["F", "2i", 0.3637, 0.6854, 0.2349]], "relaxed_in": "r²SCAN+rVV10", "starting_structure": "a guess, made by putting other elements into another crystal's structure, and relaxing or resizing it with learned potentials"}, "ground_state": {"method": "r²SCAN+rVV10", "program": "dft", "energy_above_hull_meV_per_atom": 0}, "notes_on_the_results": {"notes": ["By their coarse meshes of k-points, the list's energies can be several meV off.", "The magnetic order is undecided, since the lowest states are too close to rank with confidence. One of them has opposed spins and no net moment, and the values are for another.", "This is the lowest state found from ten collinear starts. The list's distances and energies, per Ag, are from rougher runs with fewer k-points, on the structure relaxed from parallel spins. With the full k-points, and relaxed only where that promised a gain, the best other state lies within 0.1 meV per Ag of it. The list leaves out further states, from +1.3 up."]}}